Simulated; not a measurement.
{"series": "Reactions of Ru(cymene)(tmm) in the gas: abstraction at C–H", "what_changes": "the other molecule", "about": "These values are gathered from the members' own records, and the series may have further members that aren't given here. A pair of members is compared in the methods that have both. The methods disagree on it if two put it in opposite orders, each by more than any stated margin, and it's otherwise too close to tell if one is within that margin. Signs are counted likewise. A percentage is null where the mean size is within the margin. Agreement between methods doesn't show that they're right.", "quantities": [{"quantity": "the reaction's enthalpy at 298 K, in kJ/mol", "methods_and_checks": ["Single points in def2-TZVPD in PySCF, on ωB97X-D3(BJ) structures (or in a few cases ωB97X-V's) that the learned potential OrbMol-v2 proposed, with harmonic thermal terms. Each is one reaction of free molecules in the gas, which was listed by rule, and the pair may react faster in another way. Against measurements on small molecules, ωB97M-V missed three of our five marks. Its reaction enthalpies are off by 7 kJ/mol on average (8%) in 27 cases with no transition metal, which passed, and by 20 (24%) in 14 with one, which missed. Its 16 rates of abstraction are off threefold on average, which passed. Its 12 other rates are off twentyfold, and their changes between like cases by 106%, which missed. The worst are its only two of transition metals: Ti(NMe2)4 with NH3 is ten million times too slow, for no known reason, and Fe(CO)4 with H2, which changes spin, 20,000 times too fast. Its 20 activation energies are off by 7 kJ/mol (42%), which missed. In that order CCSD(T), which lacks that Ti case, is off by 6%, 16%, elevenfold, eightfold and 21%. Four more cases have no calculated rate. Nearly all the rates are of silanes and germanes, and none is of Mo, W, Ru, Rh or Ir, nor of an exchange between centres, a silylation, an addition to an oxo or a transfer of O."], "members": [{"member": "Ru(cymene)(tmm) + CH3 → Ru(cyclo[C(C(CH3)2)CHCHC(CH3)CHCH])(tmm) + CH4 (tmm is trimethylenemethane, C4H6) (cymene is p-cymene, C10H14)", "ωB97M-V": -69.6, "PW6B95-D3(BJ)": -85.5, "PBE0-D3(BJ)": -79.4, "r²SCAN-D4": -81.7}, {"member": "Ru(cymene)(tmm) + CH3 → Ru(cyclo[C(CH(CH2)(CH3))CHCHC(CH3)CHCH])(tmm) + CH4 (tmm is trimethylenemethane, C4H6) (cymene is p-cymene, C10H14)", "ωB97M-V": -15.4, "PW6B95-D3(BJ)": -19.2, "PBE0-D3(BJ)": -17.9, "r²SCAN-D4": -17.8}, {"member": "Ru(cymene)(tmm) + CH3 → Ru(cyclo[C(CH(CH3)2)CHCHC(CH2)CHCH])(tmm) + CH4 (tmm is trimethylenemethane, C4H6) (cymene is p-cymene, C10H14)", "ωB97M-V": -54.0, "PW6B95-D3(BJ)": -66.5, "PBE0-D3(BJ)": -60.0, "r²SCAN-D4": -63.3}, {"member": "Ru(cymene)(tmm) + F → Ru(cyclo[C(C(CH3)2)CHCHC(CH3)CHCH])(tmm) + HF (tmm is trimethylenemethane, C4H6) (cymene is p-cymene, C10H14)", "note": "Its own record has doubts.", "ωB97M-V": -191.4, "PW6B95-D3(BJ)": -204.7, "PBE0-D3(BJ)": -202.0, "r²SCAN-D4": -217.1}, {"member": "Ru(cymene)(tmm) + F → Ru(cyclo[C(CH(CH2)(CH3))CHCHC(CH3)CHCH])(tmm) + HF (tmm is trimethylenemethane, C4H6) (cymene is p-cymene, C10H14)", "ωB97M-V": -137.3, "PW6B95-D3(BJ)": -138.4, "PBE0-D3(BJ)": -140.4, "r²SCAN-D4": -153.1}, {"member": "Ru(cymene)(tmm) + F → Ru(cyclo[C(CH(CH3)2)CHCHC(CH2)CHCH])(tmm) + HF (tmm is trimethylenemethane, C4H6) (cymene is p-cymene, C10H14)", "note": "Its own record has doubts.", "ωB97M-V": -175.8, "PW6B95-D3(BJ)": -185.7, "PBE0-D3(BJ)": -182.5, "r²SCAN-D4": -198.7}, {"member": "Ru(cymene)(tmm) + H → Ru(cyclo[C(C(CH3)2)CHCHC(CH3)CHCH])(tmm) + H2 (tmm is trimethylenemethane, C4H6) (cymene is p-cymene, C10H14)", "ωB97M-V": -62.0, "PW6B95-D3(BJ)": -77.2, "PBE0-D3(BJ)": -68.3, "r²SCAN-D4": -90.6}, {"member": "Ru(cymene)(tmm) + H → Ru(cyclo[C(CH(CH2)(CH3))CHCHC(CH3)CHCH])(tmm) + H2 (tmm is trimethylenemethane, C4H6) (cymene is p-cymene, C10H14)", "ωB97M-V": -7.8, "PW6B95-D3(BJ)": -11.0, "PBE0-D3(BJ)": -6.8, "r²SCAN-D4": -26.6}, {"member": "Ru(cymene)(tmm) + H → Ru(cyclo[C(CH(CH3)2)CHCHC(CH2)CHCH])(tmm) + H2 (tmm is trimethylenemethane, C4H6) (cymene is p-cymene, C10H14)", "ωB97M-V": -46.4, "PW6B95-D3(BJ)": -58.2, "PBE0-D3(BJ)": -48.9, "r²SCAN-D4": -72.1}, {"member": "Ru(cymene)(tmm) + OH → Ru(cyclo[C(C(CH3)2)CHCHC(CH3)CHCH])(tmm) + H2O (tmm is trimethylenemethane, C4H6) (cymene is p-cymene, C10H14)", "note": "Its own record has doubts.", "ωB97M-V": -120.4, "PW6B95-D3(BJ)": -132.6, "PBE0-D3(BJ)": -131.2, "r²SCAN-D4": -140.2}, {"member": "Ru(cymene)(tmm) + OH → Ru(cyclo[C(CH(CH2)(CH3))CHCHC(CH3)CHCH])(tmm) + H2O (tmm is trimethylenemethane, C4H6) (cymene is p-cymene, C10H14)", "ωB97M-V": -66.3, "PW6B95-D3(BJ)": -66.4, "PBE0-D3(BJ)": -69.6, "r²SCAN-D4": -76.2}, {"member": "Ru(cymene)(tmm) + OH → Ru(cyclo[C(CH(CH3)2)CHCHC(CH2)CHCH])(tmm) + H2O (tmm is trimethylenemethane, C4H6) (cymene is p-cymene, C10H14)", "note": "Its own record has doubts.", "ωB97M-V": -104.9, "PW6B95-D3(BJ)": -113.6, "PBE0-D3(BJ)": -111.7, "r²SCAN-D4": -121.7}], "agreement": {"margin": 4.0, "all methods": {"on_each_member's_sign": {"agree": 12, "disagree": 0}, "on_each_pair's_order": {"agree": 60, "disagree": 4, "too_close_to_tell": 2}}, "PW6B95-D3(BJ) against ωB97M-V": {"on_each_member's_sign": {"agree": 12, "disagree": 0}, "on_each_pair's_order": {"agree": 63, "disagree": 1, "too_close_to_tell": 2}, "mean_difference": -8.97, "mean_absolute_difference_as_percent_of_the_mean_size": 10.2, "mean_absolute_difference_in_changes_between_members_as_percent_of_their_mean_size": 9.4}, "PBE0-D3(BJ) against ωB97M-V": {"on_each_member's_sign": {"agree": 12, "disagree": 0}, "on_each_pair's_order": {"agree": 64, "disagree": 0, "too_close_to_tell": 2}, "mean_difference": -5.62, "mean_absolute_difference_as_percent_of_the_mean_size": 6.6, "mean_absolute_difference_in_changes_between_members_as_percent_of_their_mean_size": 6.2}, "r²SCAN-D4 against ωB97M-V": {"on_each_member's_sign": {"agree": 12, "disagree": 0}, "on_each_pair's_order": {"agree": 61, "disagree": 4, "too_close_to_tell": 1}, "mean_difference": -17.3, "mean_absolute_difference_as_percent_of_the_mean_size": 19.8, "mean_absolute_difference_in_changes_between_members_as_percent_of_their_mean_size": 13.5}}}, {"quantity": "the enthalpy of the fastest path's highest saddle over the free reactants at 298 K, in kJ/mol", "methods_and_checks": ["Single points in def2-TZVPD in PySCF, on ωB97X-D3(BJ) structures (or in a few cases ωB97X-V's) that the learned potential OrbMol-v2 proposed, with harmonic thermal terms. Each is one reaction of free molecules in the gas, which was listed by rule, and the pair may react faster in another way. Against measurements on small molecules, ωB97M-V missed three of our five marks. Its reaction enthalpies are off by 7 kJ/mol on average (8%) in 27 cases with no transition metal, which passed, and by 20 (24%) in 14 with one, which missed. Its 16 rates of abstraction are off threefold on average, which passed. Its 12 other rates are off twentyfold, and their changes between like cases by 106%, which missed. The worst are its only two of transition metals: Ti(NMe2)4 with NH3 is ten million times too slow, for no known reason, and Fe(CO)4 with H2, which changes spin, 20,000 times too fast. Its 20 activation energies are off by 7 kJ/mol (42%), which missed. In that order CCSD(T), which lacks that Ti case, is off by 6%, 16%, elevenfold, eightfold and 21%. Four more cases have no calculated rate. Nearly all the rates are of silanes and germanes, and none is of Mo, W, Ru, Rh or Ir, nor of an exchange between centres, a silylation, an addition to an oxo or a transfer of O."], "members": [{"member": "Ru(cymene)(tmm) + CH3 → Ru(cyclo[C(C(CH3)2)CHCHC(CH3)CHCH])(tmm) + CH4 (tmm is trimethylenemethane, C4H6) (cymene is p-cymene, C10H14)", "ωB97M-V": 32.2, "PW6B95-D3(BJ)": 20.9, "PBE0-D3(BJ)": 17.7, "r²SCAN-D4": 16.5}, {"member": "Ru(cymene)(tmm) + CH3 → Ru(cyclo[C(CH(CH2)(CH3))CHCHC(CH3)CHCH])(tmm) + CH4 (tmm is trimethylenemethane, C4H6) (cymene is p-cymene, C10H14)", "ωB97M-V": 53.6, "PW6B95-D3(BJ)": 43.3, "PBE0-D3(BJ)": 38.5, "r²SCAN-D4": 38.0}, {"member": "Ru(cymene)(tmm) + CH3 → Ru(cyclo[C(CH(CH3)2)CHCHC(CH2)CHCH])(tmm) + CH4 (tmm is trimethylenemethane, C4H6) (cymene is p-cymene, C10H14)", "ωB97M-V": 46.4, "PW6B95-D3(BJ)": 34.5, "PBE0-D3(BJ)": 31.7, "r²SCAN-D4": 31.1}, {"member": "Ru(cymene)(tmm) + F → Ru(cyclo[C(C(CH3)2)CHCHC(CH3)CHCH])(tmm) + HF (tmm is trimethylenemethane, C4H6) (cymene is p-cymene, C10H14)", "note": "Its own record has doubts.", "ωB97M-V": -147.8, "PW6B95-D3(BJ)": -159.0, "PBE0-D3(BJ)": -155.8, "r²SCAN-D4": -186.5}, {"member": "Ru(cymene)(tmm) + F → Ru(cyclo[C(CH(CH3)2)CHCHC(CH2)CHCH])(tmm) + HF (tmm is trimethylenemethane, C4H6) (cymene is p-cymene, C10H14)", "note": "Its own record has doubts.", "ωB97M-V": -158.3, "PW6B95-D3(BJ)": -166.3, "PBE0-D3(BJ)": -162.1, "r²SCAN-D4": -191.6}, {"member": "Ru(cymene)(tmm) + H → Ru(cyclo[C(C(CH3)2)CHCHC(CH3)CHCH])(tmm) + H2 (tmm is trimethylenemethane, C4H6) (cymene is p-cymene, C10H14)", "ωB97M-V": 15.8, "PW6B95-D3(BJ)": 5.3, "PBE0-D3(BJ)": 0.1, "r²SCAN-D4": -17.8}, {"member": "Ru(cymene)(tmm) + H → Ru(cyclo[C(CH(CH2)(CH3))CHCHC(CH3)CHCH])(tmm) + H2 (tmm is trimethylenemethane, C4H6) (cymene is p-cymene, C10H14)", "ωB97M-V": 38.6, "PW6B95-D3(BJ)": 29.2, "PBE0-D3(BJ)": 25.6, "r²SCAN-D4": 8.1}, {"member": "Ru(cymene)(tmm) + H → Ru(cyclo[C(CH(CH3)2)CHCHC(CH2)CHCH])(tmm) + H2 (tmm is trimethylenemethane, C4H6) (cymene is p-cymene, C10H14)", "ωB97M-V": 27.2, "PW6B95-D3(BJ)": 14.1, "PBE0-D3(BJ)": 10.2, "r²SCAN-D4": -9.3}, {"member": "Ru(cymene)(tmm) + OH → Ru(cyclo[C(C(CH3)2)CHCHC(CH3)CHCH])(tmm) + H2O (tmm is trimethylenemethane, C4H6) (cymene is p-cymene, C10H14)", "note": "Its own record has doubts.", "ωB97M-V": -28.6, "PW6B95-D3(BJ)": -39.6, "PBE0-D3(BJ)": -42.8, "r²SCAN-D4": -66.3}, {"member": "Ru(cymene)(tmm) + OH → Ru(cyclo[C(CH(CH2)(CH3))CHCHC(CH3)CHCH])(tmm) + H2O (tmm is trimethylenemethane, C4H6) (cymene is p-cymene, C10H14)", "ωB97M-V": -5.9, "PW6B95-D3(BJ)": -16.7, "PBE0-D3(BJ)": -17.5, "r²SCAN-D4": -29.5}, {"member": "Ru(cymene)(tmm) + OH → Ru(cyclo[C(CH(CH3)2)CHCHC(CH2)CHCH])(tmm) + H2O (tmm is trimethylenemethane, C4H6) (cymene is p-cymene, C10H14)", "note": "Its own record has doubts.", "ωB97M-V": -40.9, "PW6B95-D3(BJ)": -48.7, "PBE0-D3(BJ)": -50.2, "r²SCAN-D4": -73.8}], "agreement": {"margin": 4.0, "all methods": {"on_each_member's_sign": {"agree": 9, "disagree": 2}, "on_each_pair's_order": {"agree": 54, "disagree": 1}}, "PW6B95-D3(BJ) against ωB97M-V": {"on_each_member's_sign": {"agree": 11, "disagree": 0}, "on_each_pair's_order": {"agree": 55, "disagree": 0}, "mean_difference": -10.5, "mean_absolute_difference_as_percent_of_the_mean_size": 19.4, "mean_absolute_difference_in_changes_between_members_as_percent_of_their_mean_size": 2.2}, "PBE0-D3(BJ) against ωB97M-V": {"on_each_member's_sign": {"agree": 10, "disagree": 0, "too_close_to_tell": 1}, "on_each_pair's_order": {"agree": 55, "disagree": 0}, "mean_difference": -12.4, "mean_absolute_difference_as_percent_of_the_mean_size": 23.0, "mean_absolute_difference_in_changes_between_members_as_percent_of_their_mean_size": 5.5}, "r²SCAN-D4 against ωB97M-V": {"on_each_member's_sign": {"agree": 9, "disagree": 2}, "on_each_pair's_order": {"agree": 54, "disagree": 1}, "mean_difference": -28.5, "mean_absolute_difference_as_percent_of_the_mean_size": 52.6, "mean_absolute_difference_in_changes_between_members_as_percent_of_their_mean_size": 13.0}}}]}